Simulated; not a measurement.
{"film": "amorphous In–Ga–Zn oxide (In:Ga:Zn = 2:1:1)", "defect": "an added H₂ molecule", "series": "H₂ molecules in amorphous In–Ga–Zn oxide (In:Ga:Zn = 2:1:1), from site to site", "method": "Plane-wave PAW DFT in our DFT code, at the one k-point (¼, ¼, ¼) and at the film's own fixed lattice. r²SCAN found the structures, with the middle of a smooth cutoff at 330 eV in the searches and then at 540 eV. HSE06, DD-PBE0 and HISS are single points at those structures, at 510 eV. DD-PBE0 has 1/ε∞ = 0.267 of exact exchange, by the film's calculated ε∞, and HISS is a double range-separated hybrid. An even number of electrons was relaxed without spin, and then tested for a lower magnetic state in r²SCAN, but in the hybrids only at saddles with a narrow gap. \"HSE06, relaxed\" is no single point, but has each structure converged again in HSE06. At each charge DFT relaxed starting structures about the site, and for a full shell that stayed there a learned potential proposed more. The lowest form at the site was taken, which needn't be the lowest in the cell. Where hops were searched, it then settled, step by step, into any lower minimum that it reaches with its electrons kept, either over less than 0.2 eV or, if that minimum is no hop away, by a way no higher than its lowest hop. Values are for the settled form unless they say otherwise. Only intact H₂ was searched, and a split pair may lie lower. Its turning is treated as a harmonic vibration, which is crude in a wide void. A hop moves an O or H by over 1.5 Å to another site, or changes what an H is bonded to. It keeps any trapped electrons at every minimum and saddle on its way, and in r²SCAN has a barrier back of at least 0.15 eV. Its barrier is r²SCAN's highest saddle over the start, with no zero-point energy or correction for images. Where it has several, those within 0.1 eV of that one were tested too, and some lower ones, as where its prefactor is large. Its rate adds the waiting time over any of them that lengthens the wait by a quarter or more in some method. An untested one may still be the slowest. A rate is along that one way, and counts no time in any minimum but the start. A hop's end may fall further. A single hop may be undone, so these aren't the activation energies of diffusion. Climbing-image nudged elastic bands (NEBs) ran towards the likeliest neighbouring minima. A saddle was sought at each hump, and any that converged was relaxed down both sides, until saddles, or NEBs with no hump, joined the two ends, or a few rounds had run. The lowest hops found are given, with each sort of end in turn. Rates are from harmonic transition-state theory with quantum modes and no thermal expansion, times Skodje and Truhlar's tunnelling factor for a parabolic barrier. A prefactor is one saddle's rate divided by exp(−barrier/kT), so it includes the zero-point energy, which the barrier leaves out. Every method's rate has r²SCAN's prefactor, in which any other mode within 15 cm⁻¹ of zero counts as 15. The modes are the whole cell's, at the lower cutoff. Structures and charges are r²SCAN's. In, Ga and Zn count as bonded to O within 2.65, 2.35 and 2.5 Å, and to H within 2.45, 2.2 and 2.25. A bond to O is broken or made if it passes that by 0.15 Å on both sides. Coordinates are in Å from the O, the vacant site, the H or the middle of two H.", "film's_making": "The film is modelled by 8 cubic, periodic and stoichiometric cells of 171 atoms, with no surface and no hydrogen of their own. A learned potential cooled each from a melt, at 10 K/ps from 1,900 to 700 K, at no pressure. r²SCAN relaxed the cells to zero pressure, though a cube keeps a shear stress of about 1 GPa, and aged them: it put a vacancy (neutral, and +2) or a proton at each O, or a hydride beside each metal atom, relaxed, undid that and relaxed again, and kept any form that was over 0.04 eV lower with no O–O or metal–metal bond. A wider search can still find lower ones. A sputtered or ALD film isn't made so, and its structure may differ.", "known_errors": "At 34 sites r²SCAN's search was repeated with twice the effort and another seed. Of their 50 lowest barriers, 37 stayed within 0.05 eV. The rest moved by a median of 24%, and three several-fold, mostly as the defect began in another form. At the full cutoff and with opposite finite differences, 12 hops' r²SCAN prefactors moved by 0.08 of a decade (root mean square; 20%), but the harmonic approximation itself wasn't tested. Converged again in cells eight times as large, in r²SCAN at the lower cutoff, 61 barriers moved by 0.10 eV (root mean square; 12% of their mean), and most where the defect rearranges the film widely. Nine more had saddles whose filled level lay over r²SCAN's conduction edge or within 0.3 eV of it, and at least four of those ionised. Even with their electrons kept at the defect, the nine fell by 25% on average (17% in HSE06 at those structures), and two by over 75%. At the same structures, 31 r²SCAN barriers differed in VASP by 0.05 eV (root mean square; 6%). Against the RPA at the same structures, 36 barriers of defects with H were on average 12% lower in r²SCAN, and 7 to 8% in HSE06 and DD-PBE0, while HISS's scattered by 12%. For 24 of bare vacancies, the root mean square difference was 5% in HSE06 and DD-PBE0, 10% in r²SCAN and 14% in HISS.", "lab_check": "We found no measured barrier or rate that is known to be this defect's, so these values are unchecked. Models of films' anneals and transistors' drift that were built on like calculations have missed their tests against measurements.", "cell": {"atoms": "In36 Ga18 Zn18 O99", "side_Å": 13.11, "film's_density_g/cm³": 6.1}, "site": "cell 7, site 144, an O that was chosen beside its cell's widest void", "charges": [{"charge": "0", "start": {"hydrogen_is": "H₂", "hydrogen": [{"nearest_O_Å": 2.309, "other_H_Å": 0.752, "Bader_charge_e": 0.0}, {"nearest_O_Å": 2.148, "other_H_Å": 0.752, "Bader_charge_e": -0.01}]}, "search": "33 relaxations at neighbouring places, 25 NEBs and 26 saddles", "hops": [{"hop": "from H₂ to one H on metal and a hydroxyl", "saddles_on_the_way": 1, "H_moves_Å": [1.06, 0.85], "film's_change": {"furthest_move": "Ga by 0.77 Å", "move_over_0.5_Å": "1 Ga and 1 Zn", "bonds_broken": "1 Ga–O", "bonds_made": "1 Ga–O"}, "saddle": {"its_unstable_mode_moves_most": "H", "hydrogen": [{"nearest_O_Å": 2.307, "its_metals": "Zn at 1.83 Å (4 O)", "other_H_Å": 0.881, "Bader_charge_e": -0.33}, {"nearest_O_Å": 1.426, "next_O_Å": 2.58, "between_those_O_Å": 2.97, "nearest_O's_metals": "In at 2.17 Å (5 O), In at 2.26 Å (5 O), In at 2.33 Å (6 O)", "other_H_Å": 0.881, "Bader_charge_e": 0.31}], "atoms_within_3.5_Å_of_the_moving_H_xyz": "H 0.00 0.00 0.00; H 0.88 -0.02 0.09; O -1.42 -0.01 -0.17; Zn 1.49 1.68 -0.14; O 0.19 2.13 -1.45; In -1.34 0.97 -2.20; In -1.99 1.15 1.57; In -1.57 -2.33 -0.26; O 0.16 -2.67 -1.35; O -0.68 -2.40 1.68; O 2.29 -1.57 1.44; O -0.39 1.91 2.73; In 3.31 -0.71 -0.16; O 2.36 2.04 1.45; O -0.66 -0.79 -3.29; O 2.39 -1.14 -2.24", "imaginary_wavenumber_cm⁻¹": 403}, "end": {"hydrogen_is": "one H on metal and a hydroxyl", "hydrogen": [{"nearest_O_Å": 2.506, "its_metals": "Zn at 1.63 Å (3 O), In at 2.04 Å (5 O)", "other_H_Å": 1.662, "Bader_charge_e": -0.43}, {"nearest_O_Å": 0.984, "next_O_Å": 2.74, "between_those_O_Å": 2.97, "nearest_O's_metals": "In at 2.23 Å (5 O), In at 2.39 Å (5 O), In at 2.54 Å (6 O)", "other_H_Å": 1.662, "Bader_charge_e": 0.56}]}, "end_over_the_start_eV": {"r²SCAN": -0.25, "HSE06": -0.31, "DD-PBE0": -0.31, "HISS": -0.26, "HSE06, relaxed": -0.32}, "barrier_eV": {"r²SCAN": 0.29, "HSE06": 0.35, "DD-PBE0": 0.37, "HISS": 0.49, "HSE06, relaxed": 0.35}, "barrier's_range_across_methods": {"eV": 0.21, "percent_of_their_mean": 56}, "zero-point_change_eV": -0.03, "rates": {"100 °C": {"prefactor_THz": 7.2, "log10_of_the_rate_per_second": {"r²SCAN": 9.0, "HSE06": 8.1, "DD-PBE0": 7.9, "HISS": 6.2, "HSE06, relaxed": 8.2}, "range_in_decades": 2.8, "H's_rate_over_D's": 1.8}, "250 °C": {"prefactor_THz": 4.7, "log10_of_the_rate_per_second": {"r²SCAN": 9.9, "HSE06": 9.3, "DD-PBE0": 9.1, "HISS": 7.9, "HSE06, relaxed": 9.3}, "range_in_decades": 2.0, "H's_rate_over_D's": 1.7}, "400 °C": {"prefactor_THz": 3.5, "log10_of_the_rate_per_second": {"r²SCAN": 10.4, "HSE06": 9.9, "DD-PBE0": 9.8, "HISS": 8.9, "HSE06, relaxed": 10.0}, "range_in_decades": 1.5, "H's_rate_over_D's": 1.6}}}, {"hop": "from H₂ to one H on metal and a hydroxyl", "saddles_on_the_way": 1, "H_moves_Å": [1.29, 1.27], "film's_change": {"furthest_move": "Ga by 0.38 Å"}, "saddle": {"its_unstable_mode_moves_most": "H", "hydrogen": [{"nearest_O_Å": 1.287, "next_O_Å": 2.98, "between_those_O_Å": 3.64, "nearest_O's_metals": "Ga at 1.93 Å (4 O), In at 2.18 Å (6 O), In at 2.26 Å (5 O)", "other_H_Å": 0.96, "Bader_charge_e": 0.38}, {"nearest_O_Å": 2.207, "its_metals": "Zn at 1.90 Å (4 O), In at 2.30 Å (5 O)", "other_H_Å": 0.96, "Bader_charge_e": -0.39}], "atoms_within_3.5_Å_of_the_moving_H_xyz": "H 0.00 0.00 0.00; H -0.21 0.66 -0.67; O 0.68 -0.91 0.61; In 1.92 -0.11 -1.11; Ga -0.41 -2.42 1.08; Zn 0.21 2.48 -1.05; In 1.21 -0.45 2.67; O 1.03 2.72 0.64; O -2.14 -1.87 0.91; O -3.07 0.45 -0.92; O -1.27 -2.09 -2.14; O 0.99 -0.56 -3.11; O -0.80 -0.15 3.23; O 1.94 1.71 -2.25; O 3.39 0.68 0.16", "imaginary_wavenumber_cm⁻¹": 967}, "end": {"hydrogen_is": "one H on metal and a hydroxyl", "hydrogen": [{"nearest_O_Å": 0.974, "next_O_Å": 2.54, "between_those_O_Å": 2.85, "nearest_O's_metals": "Ga at 1.98 Å (4 O), In at 2.18 Å (6 O), In at 2.45 Å (5 O)", "other_H_Å": 1.773, "Bader_charge_e": 0.59}, {"nearest_O_Å": 2.409, "its_metals": "Zn at 1.75 Å (4 O), In at 1.86 Å (5 O)", "other_H_Å": 1.773, "Bader_charge_e": -0.44}]}, "end_over_the_start_eV": {"r²SCAN": -0.07, "HSE06": -0.19, "DD-PBE0": -0.21, "HISS": -0.24, "HSE06, relaxed": -0.2}, "barrier_eV": {"r²SCAN": 0.48, "HSE06": 0.47, "DD-PBE0": 0.48, "HISS": 0.55, "HSE06, relaxed": 0.47}, "barrier's_range_across_methods": {"eV": 0.08, "percent_of_their_mean": 15}, "zero-point_change_eV": -0.04, "rates": {"100 °C": {"prefactor_THz": 14.0, "log10_of_the_rate_per_second": {"r²SCAN": 6.7, "HSE06": 6.8, "DD-PBE0": 6.7, "HISS": 5.8, "HSE06, relaxed": 6.8}, "range_in_decades": 1.0, "H's_rate_over_D's": 3.4}, "250 °C": {"prefactor_THz": 5.6, "log10_of_the_rate_per_second": {"r²SCAN": 8.2, "HSE06": 8.2, "DD-PBE0": 8.1, "HISS": 7.5, "HSE06, relaxed": 8.2}, "range_in_decades": 0.7, "H's_rate_over_D's": 2.6}, "400 °C": {"prefactor_THz": 3.4, "log10_of_the_rate_per_second": {"r²SCAN": 9.0, "HSE06": 9.0, "DD-PBE0": 8.9, "HISS": 8.4, "HSE06, relaxed": 9.0}, "range_in_decades": 0.6, "H's_rate_over_D's": 2.3}}}, {"hop": "H₂ moves to another place", "saddles_on_the_way": 1, "H_moves_Å": [3.68, 3.74], "film's_change": {"furthest_move": "O by 0.26 Å"}, "saddle": {"its_unstable_mode_moves_most": "H", "hydrogen": [{"nearest_O_Å": 1.977, "its_metals": "In at 2.35 Å (4 O), In at 2.40 Å (5 O)", "other_H_Å": 0.75, "Bader_charge_e": 0.03}, {"nearest_O_Å": 2.175, "its_metals": "In at 2.22 Å (5 O), In at 2.41 Å (5 O)", "other_H_Å": 0.75, "Bader_charge_e": -0.07}], "atoms_within_3.5_Å_of_the_moving_H_xyz": "H 0.00 0.00 0.00; H 0.35 0.52 0.42; O 1.37 -0.43 -1.63; In -1.11 -0.89 1.70; O -0.74 -2.12 -0.05; In -0.47 -1.29 -1.98; Zn 2.61 -0.07 -0.27; O 1.29 2.24 0.62; In -0.78 2.57 0.29; O -1.75 1.30 1.65; O 0.47 -0.08 2.85; O -2.40 -0.67 -1.97; O -0.97 2.77 -1.73; In 1.95 1.37 2.49", "imaginary_wavenumber_cm⁻¹": 263}, "end": {"hydrogen_is": "H₂", "hydrogen": [{"nearest_O_Å": 2.238, "its_metals": "In at 2.27 Å (4 O), In at 2.33 Å (5 O)", "other_H_Å": 0.756, "Bader_charge_e": -0.07}, {"nearest_O_Å": 2.163, "its_metals": "In at 2.40 Å (5 O), In at 2.40 Å (4 O)", "other_H_Å": 0.756, "Bader_charge_e": 0.06}]}, "end_over_the_start_eV": {"r²SCAN": 0.35, "HSE06": 0.36, "DD-PBE0": 0.36, "HISS": 0.35, "HSE06, relaxed": 0.36}, "barrier_eV": {"r²SCAN": 0.66, "HSE06": 0.7, "DD-PBE0": 0.7, "HISS": 0.72, "HSE06, relaxed": 0.7}, "barrier's_range_across_methods": {"eV": 0.06, "percent_of_their_mean": 9}, "zero-point_change_eV": 0.02, "rates": {"100 °C": {"prefactor_THz": 1.5, "log10_of_the_rate_per_second": {"r²SCAN": 3.3, "HSE06": 2.7, "DD-PBE0": 2.7, "HISS": 2.4, "HSE06, relaxed": 2.7}, "range_in_decades": 0.8, "H's_rate_over_D's": 1.2}, "250 °C": {"prefactor_THz": 1.6, "log10_of_the_rate_per_second": {"r²SCAN": 5.9, "HSE06": 5.5, "DD-PBE0": 5.5, "HISS": 5.3, "HSE06, relaxed": 5.5}, "range_in_decades": 0.6, "H's_rate_over_D's": 1.3}, "400 °C": {"prefactor_THz": 1.7, "log10_of_the_rate_per_second": {"r²SCAN": 7.3, "HSE06": 7.0, "DD-PBE0": 7.0, "HISS": 6.8, "HSE06, relaxed": 7.0}, "range_in_decades": 0.5, "H's_rate_over_D's": 1.3}}}]}], "note_on_the_runs": "A run of rough relaxations has up to four, with the time of all and the steps of the longest.", "run_times": ["rough r²SCAN relaxations of a search, in our DFT code, 9 runs (173 atoms): 118 to 575 s each on 8 vCPUs (AMD EPYC, Intel Xeon).", "rough r²SCAN bands, with their saddles and descents, in our DFT code, 25 runs (173 atoms): 612 to 3,203 s each on 8 vCPUs (AMD EPYC, Intel Xeon).", "r²SCAN saddle search and single point, in our DFT code, 3 runs (173 atoms): 295 to 334 s each on 8 vCPUs (AMD EPYC).", "single points in HSE06, DD-PBE0, HISS, with the search for lower states, in our DFT code, 6 runs (173 atoms): 38 to 53 s each on one H200.", "HSE06 saddle search and single point, in our DFT code, 3 runs (173 atoms): 32 to 35 s each on one H200.", "r²SCAN relaxation and single point, in our DFT code, 3 runs (173 atoms): 253 to 377 s each on 8 vCPUs (AMD EPYC).", "HSE06 relaxation and single point, in our DFT code, 3 runs (173 atoms): 24 to 33 s each on one H200.", "the whole cell's rough r²SCAN force constants, by finite differences, in our DFT code, 4 runs (173 atoms): 188 to 243 s each on one H200."]}